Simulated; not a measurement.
{"film": "amorphous In–Ga oxide (In:Ga = 1:2)", "defect": "an added N₂ molecule", "series": "N₂ molecules in amorphous In–Ga oxide (In:Ga = 1:2), from site to site", "method": "Plane-wave PAW DFT in our DFT code, at the one k-point (¼, ¼, ¼) and at the film's own fixed lattice. r²SCAN found the structures, with the middle of a smooth cutoff at 330 eV in the searches and then at 540 eV. HSE06, DD-PBE0 and HISS are single points at those structures, at 510 eV. DD-PBE0 has 1/ε∞ = 0.284 of exact exchange, by the film's calculated ε∞, and HISS is a double range-separated hybrid. An even number of electrons was relaxed without spin, and then tested for a lower magnetic state in r²SCAN, but not in the hybrids. \"HSE06, relaxed\" is no single point, but has each structure converged again in HSE06. At each charge DFT relaxed starting structures about the site. Where a first round of those gave a form of the wanted sort, with an even number of electrons, a learned potential proposed more. The lowest form of that sort was taken, which needn't be the lowest in the cell. Where hops were searched, it then settled, step by step, into any lower minimum that it reaches with its charge kept, either over less than 0.2 eV or, if that minimum is no hop away, by a way no higher than its lowest hop. The film wasn't annealed about it. Only whole, neutral N₂ was searched. The first starts lay within about 3.5 Å of the chosen O, and were followed wherever they relaxed to. No dispersion correction was added, which would lower a molecule's energy in the film. Its turning and rattling are treated as harmonic vibrations, which is crude in a wide void. A formation energy counts from the free molecule at rest. The edges are from a 2×2×2 mesh through Γ. Electrons that spread over more than a quarter of the atoms are the band's, and give no value. Atoms' charges and spins, lengths and harmonic wavenumbers are r²SCAN's, the last with all but the defect's own atoms held. A free energy adds the ideal gases, those atoms' modes and an O₂'s spin states, less the chosen O's three modes for each O of the film that those atoms include or replace, and no other change in the film's vibrations or edges. To see whether the glass itself had relaxed, each of r²SCAN's forms was undone and relaxed, which can miss a gain. A form one hop away wasn't, and may include one. It's the end of a hop that was recorded, and others may end lower. In, Ga and Zn count as bonded to O, F or N within 2.65, 2.35 and 2.5 Å, and to Cl within 0.35 more. Two anions are bonded within 2.1 Å, or 2.3 with Cl. A metal's count of O leaves out an added O₂. Its bond to O is broken or made if it passes that length by 0.15 Å on both sides. Coordinates are in Å from the middle of the defect's anions, or from the O that has most of a lone hole, as are a form's distances to the chosen site and to other forms. The film's change leaves out any atom that is added or taken out, with its bonds.", "film's_making": "The film is modelled by 8 cubic, periodic and stoichiometric cells of 180 atoms, with no surface and no hydrogen of their own. A learned potential cooled each from a melt, at 10 K/ps from 1,900 to 700 K, at no pressure. r²SCAN relaxed the cells to zero pressure, though a cube keeps a shear stress of about 1 GPa, and aged them: it put a vacancy (neutral, and +2) or a proton at each O, or a hydride beside each metal atom, relaxed, undid that and relaxed again, and kept any form that was over 0.04 eV lower with no O–O or metal–metal bond. A wider search can still find lower ones. A sputtered or ALD film isn't made so, and its structure may differ.", "known_errors": "At 30 sites of ten such defects in three compositions, r²SCAN's search was repeated with up to twice the starts and other random shakes. Of their 55 forms, 51 kept their energy within 0.05 eV. The other four differed by 0.3 to 0.5 eV (20 to 35% of r²SCAN's mean gap), two each way, so a search can miss a lower form. In cells four times as large, relaxed again in r²SCAN at the lower cutoff and with no new search, 55 formation energies moved by 0.13 eV, and 39 levels by 0.12 (root mean squares; both about 9% of that gap). Those of charged added O, of two holes and of two trapped electrons moved by up to 0.5. At the same structures, 16 r²SCAN levels differed in VASP by 0.04 eV, and 47 formation energies by 0.08 (root mean squares; 3 and 6% of that gap).", "lab_check": "No energy or level of this defect in an amorphous film was compared with a measurement, so those and their trends with composition are unchecked.", "cell": {"atoms": "In24 Ga48 O108", "side_Å": 13.1, "film's_density_g/cm³": 5.82}, "site": "cell 2, site 134, an O that was chosen beside its cell's widest void", "cell's_gap_eV": {"r²SCAN": 1.99, "HSE06": 3.05, "DD-PBE0": 4.08, "HISS": 4.0, "HSE06, relaxed": 3.09}, "charges": [{"charge": "0", "starting_structures": "27", "it_is": "an N₂ molecule", "bonds": ["N–N at 1.094 Å"], "its_anions": [{"atom": "N", "its_metals_(and_how_many_O_each_has)": "In at 2.56 Å (5 O)", "Bader_charge_e": -0.08}, {"atom": "N", "its_metals_(and_how_many_O_each_has)": "none", "Bader_charge_e": 0.01}], "from_the_chosen_site_Å": 2.6, "film's_change": {"furthest_move": "O by 0.20 Å"}, "atoms_within_3.5_Å_xyz": "N 0.07 0.07 -0.54; N -0.07 -0.07 0.54; O 0.64 -2.46 0.15; O 0.10 2.56 -0.78; Ga -1.12 -2.35 0.72; O 1.66 1.25 1.78; O -2.40 1.19 -0.87; O -2.20 -1.81 -0.76; In -0.91 1.55 -2.37; O -1.16 2.28 1.75; O 2.36 -0.99 -1.76; Ga -2.06 2.66 0.22; O -2.09 -1.67 2.10; In 1.59 2.97 0.68; In 1.16 -2.65 -1.96", "its_own_atoms'_wavenumbers_cm⁻¹": [2390, 306, 292, 209, 187, 120], "formation_energy_eV": {"r²SCAN": 0.95, "HSE06": 1.29, "DD-PBE0": 1.24, "HISS": 1.11, "HSE06, relaxed": 1.28}, "to_add_for_a_free_energy_eV": {"against": "1 bar of N₂", "100 °C": 0.62}}], "note_on_the_runs": "A run of rough relaxations has up to four, with the time of all and the steps of the longest.", "run_times": ["rough r²SCAN relaxations of a search, in our DFT code, 8 runs (180 to 182 atoms): 134 to 2,187 s each on 4 vCPUs (AMD EPYC, Intel Xeon).", "relaxations with a learned potential, and not DFT (182 atoms): 6 s on one shared H100.", "r²SCAN relaxation and single point, in our DFT code, 2 runs (180 to 182 atoms): 210 to 290 s each on 8 vCPUs (AMD EPYC).", "single points in HSE06, DD-PBE0, HISS, with the search for lower states, in our DFT code, 2 runs (180 to 182 atoms): 41 to 47 s each on one H100.", "HSE06 relaxation and single point, in our DFT code, 2 runs (180 to 182 atoms): 23 to 25 s each on one H100.", "r²SCAN force constants by finite differences, in our DFT code, 2 runs (180 to 182 atoms): 276 to 474 s each on 8 vCPUs (AMD EPYC).", "the molecule N₂ in each method, with its modes, in our DFT code (2 atoms): 132 s on 8 vCPUs (AMD EPYC).", "rough r²SCAN relaxations of a search, in our DFT code (180 atoms): 43 s on 8 vCPUs (AMD EPYC).", "single points in r²SCAN, HSE06, DD-PBE0, HISS, with the search for lower states, in our DFT code (180 atoms): 136 s on one H100.", "single points in HSE06, with the search for lower states, in our DFT code (180 atoms): 40 s on one H100."]}